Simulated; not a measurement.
{"material": "Cmce Bi₂TeO₆(110) on P6₃mc BeO(10-10)", "family": "junctions of semiconductors and insulators", "design": {"substrate": "BeO", "film": "Bi2TeO6", "fit": 1}, "method": "One abrupt interface between two stoichiometric slabs in vacuum, at 0 K, with the film strained to the substrate. Indices are on the axes of each space group's standard setting. Each crystal was relaxed beforehand in r²SCAN+rVV10 in VASP. The learned potential PET-MAD ranked its faces and endings, and with D3 chose the arrangement, and but for magnetic metals and some other magnets set the film's thinning and inner displacements and each slab's far face, which DFT holds as they are. r²SCAN+rVV10 in our DFT code (PAW, 480 eV, dipole correction) relaxed up to 6 Å on each side of the interface, and the same atoms of each slab alone, for up to three pairs of endings. The values are those of the pair with the highest work of separation less the cost of its two cuts, which is the potential's less what the bare slabs gain in DFT. Band edges are those of the unstrained bulk crystals in HSE06, plus any spin–orbit shift from r²SCAN in VASP, lined up by the atoms' potentials in each slab's middle, and followed to the interface along any field there.", "check_against_measurements": {"summary": "The valence offsets were compared with published measurements on 103 pairs, whatever face was measured, and the conduction offsets on 40, many of them derived from measured gaps. They were 0.91 and 0.93 eV off (root mean square). Half of the valence offsets were within 0.38 eV, but 19 missed by over 1 eV, and the worst by 3.9 eV. Sorted afterwards, those with a face that is said to be made neutral by a partly filled plane, or with a warning of a field, did no better than predicting no change, and those with a gap of over 6 eV were about 1.2 eV off. The work and the dipole are unchecked. About a fifth of the library was added after this comparison: most of its magnets, ordered alloys and semimetals, every crystal of over 24 atoms, and those with Pr, Nd or a noble gas.", "properties": {"valence offset": {"bar": "missed, with a mean error in a change of 0.92 eV, against a bar of 0.35 and 1.76 for predicting no change", "least_change_taken_as_resolved": "0.95 eV"}, "conduction offset": {"bar": "missed, with a mean error in a change of 0.70 eV, against a bar of 0.35 and 1.42 for predicting no change", "least_change_taken_as_resolved": "0.95 eV"}}}, "known_limit": "Our DFT code often warns that a k-mesh, which is shifted off Γ, lacks the crystal's symmetry. For 107 bulk crystals with that warning, the HSE06 gaps were within 0.1 eV of VASP's. Its effect on the slabs is untested.", "warnings": ["Nothing tests how far the two crystals would react in time, or whether this interface could be grown. Other faces, endings or oxygen contents can give very different values."], "caution": "Some of these results are doubtful; see the notes after them.", "substrate": {"formula": "BeO", "space_group": "P6_3mc", "lattice_lengths_A": [2.689, 2.689, 4.366], "face": "(10-10)", "cells_in_the_ending": 1, "outer_planes_before_relaxing": "BeO, BeO at 0.8 Å, BeO at 2.3 Å", "on_the_relaxed_bare_face": "each element's outermost atom lies at a depth of 0.0 Å for O and 0.2 Å for Be", "hse06_gap_eV": 9.59, "r2scan_rvv10_gap_without_spin_orbit_coupling_eV": 8.51, "spin_orbit_coupling_included": false, "bare_ionisation_energy_eV": 8.48, "bare_electron_affinity_eV": -1.11}, "film": {"formula": "Bi2TeO6", "space_group": "Cmce", "lattice_lengths_A": [5.362, 16.491, 5.373], "face": "(110)", "cells_in_the_ending": 1, "outer_planes_before_relaxing": "BiO, O at 0.6 Å, TeO₂ at 1.1 Å, O at 1.7 Å (the cut goes through a plane of BiO₂, and leaves it partly filled, with BiO)", "on_the_relaxed_bare_face": "each element's outermost atom lies at a depth of 0.0 Å for O, 0.7 Å for Bi and 1.4 Å for Te", "note": "The lattice lengths are the unstrained crystal's, and the bare levels the strained film's.", "hse06_gap_eV": 2.97, "r2scan_rvv10_gap_without_spin_orbit_coupling_eV": 2.15, "spin_orbit_coupling_included": true, "bare_ionisation_energy_eV": 7.43, "bare_electron_affinity_eV": 4.46}, "fit": "1 cell of Bi₂TeO₆(110) on 4 of BeO(10-10), with [001] along [1-210], in 47.0 Å² and 184 atoms; the film is strained by +0.7% and +0.1% in the plane and −0.7% along its normal", "values": {"valence_offset_eV": 0.96, "conduction_offset_eV": -5.67, "work_of_separation_J_per_m2": 1.55, "shortest_distance_across_A": 1.61, "interface_dipole_eV": -0.09, "alignment": "straddling (type I), with the lower conduction edge in Bi₂TeO₆ and the higher valence edge in Bi₂TeO₆"}, "standard_errors": {}, "definitions": {"valence_offset_eV": "The film's valence edge less the substrate's.", "conduction_offset_eV": "The film's conduction edge less the substrate's.", "work_of_separation_J_per_m2": "The energy to part the interface into two relaxed slabs, with the film still strained.", "shortest_distance_across_A": "The shortest distance between an atom of the substrate and one of the film.", "interface_dipole_eV": "How far joining raises the film's levels against the substrate's, from where a common vacuum level puts them."}, "search": ["the learned potential PET-MAD, with D3's dispersion, relaxed 48 placings of 3 pairs of endings, and has a work of separation of 1.68 J/m² for this one", "BeO ends, before relaxing and in one cell of its face, in BeO, BeO at 0.8 Å, BeO at 2.3 Å", "Bi₂TeO₆ ends, before relaxing and in one cell of its face, in BiO, O at 0.6 Å, TeO₂ at 1.1 Å, O at 1.7 Å (the cut goes through a plane of BiO₂, and leaves it partly filled, with BiO)"], "other_endings": ["in the same DFT with Bi₂TeO₆ ending in O, Bi at 0.5 Å, O at 0.8 Å, TeO₂ at 1.4 Å (the cut goes through a plane of BiO₂, and leaves it partly filled, with O), which ranks 0.35 J/m² behind: valence offset +1.22 eV, conduction offset −5.41 eV, dipole −0.23 eV and work of separation 1.22 J/m², with a bare ionisation energy of 7.03 eV for Bi₂TeO₆ and O–Be nearest across (its joined cell's furthest atom, of O, moved 1.59 Å; less sure, for a rearranged joined cell and a slab that may have changed form)", "in the same DFT with Bi₂TeO₆ ending in Bi, O at 0.5 Å, O at 1.1 Å, TeO₂ at 1.7 Å (the cut goes through a plane of BiO₂, and leaves it partly filled, with O), which ranks 1.11 J/m² behind: valence offset +1.53 eV, conduction offset −5.10 eV, dipole −0.50 eV and work of separation 0.58 J/m², with a bare ionisation energy of 6.45 eV for Bi₂TeO₆ and O–Be nearest across (its joined cell's furthest atom, of Bi, moved 0.95 Å; less sure, for a rearranged bare slab and a slab that may have changed form)"], "bonding": "shortest distance across 1.61 Å (O–Be, the film's atom first); contacts within 1.17 times their covalent radii and 0.7 Å of both atoms' shortest: O–Be 8.5 per nm² at 1.61–1.73 Å, Bi–O 6.4 per nm² at 2.24–2.45 Å, Bi–Be 4.3 per nm² at 2.75–2.83 Å", "structure": {"cell_A": [[5.377, 0.0, 0.0], [0.0, 8.732, 0.0], [0.0, 0.0, 50.4]], "symbols": "Be O Be O Be O Be O Be O Be O Be O Be O Be O Be O Be O Be O Be O Be O Be O Be O Be O Be O Be O Be O Be O Be O Be O Be O Be O Be O Be O Be O Be O Be O Be O Be O Be O Be O Be O Be O Be O Be O Be O Be O Be O Be O Be O Be O Be O Be O Be O Be O Be O Be O Be O Be O Be O Be O Be O Be O O Bi O O Te O O Bi O O Bi O O Te O O Bi O O Bi O O Te O O Bi O O Bi O O Te O O Bi O O Bi O O Te O O Bi O O Bi O O Te O O Bi O O Bi O O Te O O Bi O O Bi O O Te O O Bi O", "substrate_atoms": 112, "positions_from_the_learned_potential_A": [[2.69, 4.23, 7.16], [2.69, 2.74, 6.94], [1.34, 2.2, 7.58], [1.34, 0.54, 7.64], [1.34, 4.35, 9.26], [1.34, 2.72, 9.23], [2.69, 2.19, 9.99], [2.69, 0.54, 9.99], [2.69, 4.37, 11.55], [2.69, 2.72, 11.55], [1.34, 2.18, 12.32], [1.34, 0.53, 12.32], [1.34, 4.37, 13.88], [1.34, 2.72, 13.88], [2.69, 2.18, 14.65], [2.69, 0.53, 14.65], [2.69, 4.37, 16.2], [2.69, 2.72, 16.2], [1.34, 2.18, 16.98], [1.34, 0.53, 16.98], [1.36, 4.37, 18.53], [1.35, 2.72, 18.52], [5.37, 2.18, 19.27], [5.38, 0.54, 19.24], [2.67, 4.36, 20.93], [2.7, 2.72, 20.84], [1.35, 2.18, 21.55], [1.29, 0.55, 21.54], [2.69, 8.59, 7.16], [2.69, 7.11, 6.94], [1.34, 6.56, 7.58], [1.34, 4.9, 7.64], [1.34, 8.72, 9.26], [1.34, 7.09, 9.23], [2.69, 6.56, 9.99], [2.69, 4.9, 9.99], [2.69, 8.73, 11.55], [2.69, 7.08, 11.55], [1.34, 6.55, 12.32], [1.34, 4.9, 12.32], [1.34, 8.73, 13.88], [1.34, 7.08, 13.88], [2.69, 6.55, 14.65], [2.69, 4.9, 14.65], [2.69, 8.73, 16.2], [2.69, 7.08, 16.2], [1.34, 6.55, 16.98], [1.34, 4.9, 16.98], [1.36, 8.73, 18.52], [1.35, 7.08, 18.54], [0.01, 6.55, 19.32], [0.0, 4.91, 19.28], [2.7, 8.72, 20.91], [2.69, 7.08, 20.92], [1.37, 6.52, 21.68], [1.3, 4.93, 21.6], [5.38, 4.23, 7.16], [5.38, 2.74, 6.94], [4.03, 2.2, 7.58], [4.03, 0.54, 7.64], [4.03, 4.35, 9.26], [4.03, 2.72, 9.23], [5.38, 2.19, 9.99], [5.38, 0.54, 9.99], [5.38, 4.37, 11.55], [5.38, 2.72, 11.55], [4.03, 2.18, 12.32], [4.03, 0.53, 12.32], [4.03, 4.37, 13.88], [4.03, 2.72, 13.88], [5.38, 2.18, 14.65], [5.38, 0.53, 14.65], [5.38, 4.37, 16.2], [5.38, 2.72, 16.2], [4.03, 2.18, 16.98], [4.03, 0.53, 16.98], [4.03, 4.37, 18.53], [4.02, 2.72, 18.52], [2.69, 2.17, 19.29], [2.69, 0.53, 19.3], [0.03, 4.37, 20.78], [5.37, 2.73, 20.82], [4.03, 2.13, 21.56], [4.07, 0.53, 21.53], [5.38, 8.59, 7.16], [5.38, 7.11, 6.94], [4.03, 6.56, 7.58], [4.03, 4.9, 7.64], [4.03, 8.72, 9.26], [4.03, 7.09, 9.23], [5.38, 6.56, 9.99], [5.38, 4.9, 9.99], [5.38, 8.73, 11.55], [5.38, 7.08, 11.55], [4.03, 6.55, 12.32], [4.03, 4.9, 12.32], [4.03, 8.73, 13.88], [4.03, 7.08, 13.88], [5.38, 6.55, 14.65], [5.38, 4.9, 14.65], [5.38, 8.73, 16.2], [5.38, 7.08, 16.2], [4.03, 6.55, 16.98], [4.03, 4.9, 16.98], [4.02, 8.73, 18.52], [4.03, 7.08, 18.54], [2.69, 6.54, 19.34], [2.7, 4.9, 19.33], [5.36, 8.73, 20.74], [0.01, 7.09, 20.9], [4.03, 6.56, 21.69], [4.08, 4.9, 21.63], [0.62, 4.94, 43.46], [2.76, 8.03, 42.45], [4.91, 7.22, 42.31], [1.37, 0.89, 41.94], [5.29, 5.4, 41.85], [3.95, 0.97, 42.02], [0.14, 3.7, 41.04], [2.56, 2.54, 41.17], [1.0, 6.25, 40.51], [3.47, 5.38, 41.07], [5.31, 0.25, 40.43], [2.93, 7.88, 40.21], [1.31, 1.86, 39.45], [2.64, 6.17, 39.43], [3.95, 1.86, 39.48], [2.36, 4.43, 38.79], [0.02, 3.46, 38.63], [1.63, 7.03, 38.02], [4.33, 6.24, 38.45], [2.71, 1.06, 37.76], [5.01, 0.06, 37.47], [1.31, 2.66, 36.92], [5.35, 7.01, 36.91], [4.01, 2.64, 36.9], [0.3, 5.23, 36.34], [2.6, 4.28, 36.05], [1.09, 7.89, 35.55], [3.78, 6.97, 35.74], [5.3, 1.85, 35.24], [3.0, 0.89, 34.95], [1.32, 3.49, 34.38], [2.66, 7.85, 34.38], [4.0, 3.47, 34.38], [2.32, 6.07, 33.8], [0.02, 5.11, 33.52], [1.54, 8.72, 33.02], [4.23, 7.8, 33.21], [2.71, 2.68, 32.71], [5.01, 1.73, 32.41], [1.31, 4.33, 31.85], [5.35, 8.68, 31.85], [4.01, 4.31, 31.84], [0.3, 6.9, 31.28], [2.6, 5.95, 30.99], [1.09, 0.82, 30.49], [3.78, 8.64, 30.68], [5.3, 3.52, 30.18], [3.0, 2.56, 29.89], [1.32, 5.16, 29.32], [2.66, 0.79, 29.32], [4.0, 5.14, 29.31], [2.32, 7.74, 28.74], [0.36, 6.84, 28.23], [1.68, 1.53, 27.85], [4.33, 0.73, 28.26], [2.61, 4.21, 27.78], [5.16, 3.33, 27.73], [1.51, 5.9, 26.72], [5.35, 1.66, 26.88], [2.99, 4.38, 24.64], [0.19, 8.71, 26.05], [2.68, 7.11, 24.91], [1.06, 2.7, 25.59], [3.72, 2.14, 25.94], [5.11, 4.59, 23.59], [4.1, 2.53, 23.18], [1.31, 6.95, 23.34], [2.61, 2.48, 24.42], [4.14, 6.85, 23.31], [2.42, 0.57, 24.24], [0.12, 0.12, 23.48], [1.3, 2.69, 23.07]], "relaxed_positions_A": [[2.69, 4.23, 7.16], [2.69, 2.74, 6.94], [1.34, 2.2, 7.58], [1.34, 0.54, 7.64], [1.34, 4.35, 9.26], [1.34, 2.72, 9.23], [2.69, 2.19, 9.99], [2.69, 0.54, 9.99], [2.69, 4.37, 11.55], [2.69, 2.72, 11.55], [1.34, 2.18, 12.32], [1.34, 0.53, 12.32], [1.34, 4.37, 13.88], [1.34, 2.72, 13.88], [2.69, 2.18, 14.65], [2.69, 0.53, 14.65], [2.69, 4.37, 16.2], [2.69, 2.72, 16.2], [1.34, 2.18, 16.98], [1.34, 0.53, 16.98], [1.36, 4.37, 18.53], [1.35, 2.72, 18.53], [5.38, 2.19, 19.28], [5.38, 0.54, 19.24], [2.66, 4.36, 20.94], [2.7, 2.71, 20.85], [1.35, 2.19, 21.57], [1.28, 0.55, 21.56], [2.69, 8.59, 7.16], [2.69, 7.11, 6.94], [1.34, 6.56, 7.58], [1.34, 4.9, 7.64], [1.34, 8.72, 9.26], [1.34, 7.09, 9.23], [2.69, 6.56, 9.99], [2.69, 4.9, 9.99], [2.69, 8.73, 11.55], [2.69, 7.08, 11.55], [1.34, 6.55, 12.32], [1.34, 4.9, 12.32], [1.34, 8.73, 13.88], [1.34, 7.08, 13.88], [2.69, 6.55, 14.65], [2.69, 4.9, 14.65], [2.69, 8.73, 16.2], [2.69, 7.08, 16.2], [1.34, 6.55, 16.98], [1.34, 4.9, 16.98], [1.36, 8.73, 18.52], [1.35, 7.08, 18.55], [0.0, 6.55, 19.33], [-0.0, 4.91, 19.28], [2.69, 8.72, 20.92], [2.69, 7.08, 20.92], [1.37, 6.52, 21.7], [1.3, 4.93, 21.61], [5.38, 4.23, 7.16], [5.38, 2.74, 6.94], [4.03, 2.2, 7.58], [4.03, 0.54, 7.64], [4.03, 4.35, 9.26], [4.03, 2.72, 9.23], [5.38, 2.19, 9.99], [5.38, 0.54, 9.99], [5.38, 4.37, 11.55], [5.38, 2.72, 11.55], [4.03, 2.18, 12.32], [4.03, 0.53, 12.32], [4.03, 4.37, 13.88], [4.03, 2.72, 13.88], [5.38, 2.18, 14.65], [5.38, 0.53, 14.65], [5.38, 4.37, 16.2], [5.38, 2.72, 16.2], [4.03, 2.18, 16.98], [4.03, 0.53, 16.98], [4.02, 4.37, 18.53], [4.03, 2.72, 18.52], [2.69, 2.17, 19.3], [2.68, 0.52, 19.31], [0.02, 4.38, 20.79], [5.37, 2.73, 20.84], [4.03, 2.14, 21.59], [4.07, 0.53, 21.55], [5.38, 8.59, 7.16], [5.38, 7.11, 6.94], [4.03, 6.56, 7.58], [4.03, 4.9, 7.64], [4.03, 8.72, 9.26], [4.03, 7.09, 9.23], [5.38, 6.56, 9.99], [5.38, 4.9, 9.99], [5.38, 8.73, 11.55], [5.38, 7.08, 11.55], [4.03, 6.55, 12.32], [4.03, 4.9, 12.32], [4.03, 8.73, 13.88], [4.03, 7.08, 13.88], [5.38, 6.55, 14.65], [5.38, 4.9, 14.65], [5.38, 8.73, 16.2], [5.38, 7.08, 16.2], [4.03, 6.55, 16.98], [4.03, 4.9, 16.98], [4.02, 8.73, 18.52], [4.03, 7.08, 18.55], [2.69, 6.54, 19.34], [2.69, 4.9, 19.34], [5.36, 8.73, 20.75], [0.0, 7.09, 20.91], [4.02, 6.55, 21.7], [4.08, 4.9, 21.65], [0.63, 4.98, 43.46], [2.76, 8.07, 42.45], [4.91, 7.26, 42.31], [1.37, 0.93, 41.94], [5.3, 5.44, 41.85], [3.96, 1.01, 42.02], [0.15, 3.74, 41.04], [2.57, 2.58, 41.17], [1.01, 6.29, 40.51], [3.47, 5.42, 41.07], [5.32, 0.29, 40.43], [2.94, 7.92, 40.21], [1.31, 1.9, 39.45], [2.64, 6.21, 39.43], [3.95, 1.9, 39.48], [2.36, 4.47, 38.79], [0.02, 3.5, 38.64], [1.64, 7.07, 38.02], [4.33, 6.28, 38.45], [2.72, 1.1, 37.76], [5.01, 0.1, 37.47], [1.31, 2.7, 36.92], [5.35, 7.05, 36.91], [4.01, 2.68, 36.9], [0.31, 5.27, 36.35], [2.61, 4.32, 36.05], [1.09, 7.93, 35.55], [3.78, 7.01, 35.74], [5.3, 1.89, 35.24], [3.01, 0.93, 34.95], [1.32, 3.53, 34.38], [2.67, 7.89, 34.38], [4.0, 3.51, 34.38], [2.33, 6.11, 33.8], [0.03, 5.15, 33.52], [1.54, 8.76, 33.02], [4.23, 7.84, 33.21], [2.72, 2.73, 32.71], [5.01, 1.77, 32.41], [1.31, 4.37, 31.86], [5.35, 8.72, 31.85], [4.01, 4.35, 31.84], [0.31, 6.94, 31.28], [2.61, 5.99, 30.99], [1.09, 0.86, 30.49], [3.78, 8.68, 30.68], [5.3, 3.56, 30.18], [3.01, 2.6, 29.89], [1.32, 5.2, 29.32], [2.67, 0.83, 29.32], [4.0, 5.18, 29.31], [2.33, 7.78, 28.74], [0.39, 6.89, 28.2], [1.65, 1.61, 27.9], [4.33, 0.76, 28.28], [2.65, 4.24, 27.8], [5.08, 3.35, 27.68], [1.53, 5.93, 26.71], [5.35, 1.67, 26.9], [3.04, 4.31, 24.75], [0.27, 8.7, 26.14], [2.69, 7.15, 24.92], [1.04, 2.66, 25.58], [3.71, 1.93, 25.92], [5.12, 4.56, 23.6], [4.09, 2.53, 23.2], [1.3, 6.95, 23.37], [2.61, 2.46, 24.44], [4.13, 6.85, 23.32], [2.4, 0.56, 24.18], [0.11, 0.1, 23.49], [1.32, 2.71, 23.09]], "largest_force_eV_per_A": 0.072}, "notes_on_the_results": {"warnings": ["Bi₂TeO₆'s bare levels, and so the dipole, are those of its partly filled plane, and may be far from a real surface's. So may the line-up, where the crystals hardly bond.", "The joined cell has rearranged, moving an atom of O in Bi₂TeO₆ by 2.8 Å, and another search could end elsewhere.", "Alone, the slab of Bi₂TeO₆ has rearranged, moving an atom of O by 2.4 Å, much as in the joined cell. Its bare levels are that slab's, and the work is measured against it.", "In the joined cell, through much of the slab of Bi₂TeO₆, some distances between neighbours have changed by about 0.6 Å beyond any strain, so it may no longer have the structure that is named."]}, "run_times": ["structure search with the learned potential PET-MAD and D3 (184 atoms): 996 s on 16 vCPUs (AMD EPYC).", "r²SCAN+rVV10 potentials and edges of a bulk crystal in our DFT code, 2 runs (4 to 18 atoms): 3 to 8 s each on 16 vCPUs (AMD EPYC).", "HSE06 band edges of a bulk crystal in our DFT code, 2 runs (4 to 18 atoms): 4 to 26 s each on 16 vCPUs (AMD EPYC, Intel Xeon).", "r²SCAN+rVV10 relaxation of a slab in our DFT code, 7 runs (72 to 184 atoms): 63 to 622 s each on 16 vCPUs (AMD EPYC, Intel Xeon).", "r²SCAN+rVV10 single point of a slab in our DFT code, 7 runs (72 to 184 atoms): 34 to 235 s each on 16 vCPUs (AMD EPYC, Intel Xeon)."]}